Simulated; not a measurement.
{"series": "Light impurities in TaSi₂, at Si vacancies", "what_changes": "the guest", "about": "These values are gathered from the members' own records, and the series may have further members that aren't given here. A pair of members is compared in the methods that have both. The methods disagree on it if two put it in opposite orders, each by more than any stated margin, and it's otherwise too close to tell if one is within that margin. Signs are counted likewise. A percentage is null where the mean size is within the margin. Agreement between methods doesn't show that they're right.", "quantities": [{"quantity": "the static solution energy from the guest's element, with the removed atom going to its own pure element, in eV", "methods_and_checks": ["Calculated in VASP, in an ideal crystal, at r²SCAN's structures, which began from learned potentials' searches. The other methods are single points. We found no sound measurement for this sort of guest and host, so these values are unchecked."], "members": [{"member": "H", "note": "The guest's element is taken as H₂ gas.", "r²SCAN": 1.98, "r²SCAN+rVV10": 2.06, "PBEsol": 2.13, "RPBE": 1.99}, {"member": "He", "note": "The guest's element is taken as He gas.", "r²SCAN": 3.78, "r²SCAN+rVV10": 3.87, "PBEsol": 4.03, "RPBE": 3.72}, {"member": "B", "note": "The guest's element is taken as α-rhombohedral B.", "r²SCAN": 1.41, "r²SCAN+rVV10": 1.44, "PBEsol": 1.55, "RPBE": 1.38}, {"member": "C", "note": "The guest's element is taken as diamond, which is not its standard state.", "r²SCAN": 3.41, "r²SCAN+rVV10": 3.45, "PBEsol": 3.52, "RPBE": 3.27}, {"member": "N", "note": "The guest's element is taken as N₂ gas.", "r²SCAN": 2.54, "r²SCAN+rVV10": 2.52, "PBEsol": 2.62, "RPBE": 2.79}, {"member": "O", "note": "The guest's element is taken as O₂ gas.", "r²SCAN": 0.19, "r²SCAN+rVV10": 0.18, "PBEsol": 0.49, "RPBE": 0.57}, {"member": "F", "note": "The guest's element is taken as F₂ gas.", "r²SCAN": 0.09, "r²SCAN+rVV10": 0.11, "PBEsol": 0.59, "RPBE": 0.54}, {"member": "P", "note": "The guest's element is taken as P₂ gas, which is not its standard state.", "r²SCAN": -0.91, "r²SCAN+rVV10": -1.08, "PBEsol": -1.1, "RPBE": -0.54}, {"member": "S", "note": "The guest's element is taken as S₂ gas, which is not its standard state. In the lowest interstitial at least one of the host's atoms has left its own site, which may take a high barrier. The values assume that such an atom stays near, though it may go off altogether and leave the guest with a vacancy. By the quicker settings, the guest in the undisturbed crystal lies about 0.5 eV higher, and would have a higher solution energy, a stronger binding to vacancies and perhaps a lower barrier, by up to that much. Its own record lists a doubt.", "r²SCAN": 0.38, "r²SCAN+rVV10": 0.21, "PBEsol": 0.08, "RPBE": 0.69}, {"member": "Cl", "note": "The guest's element is taken as Cl₂ gas.", "r²SCAN": 2.87, "r²SCAN+rVV10": 2.73, "PBEsol": 2.72, "RPBE": 3.16}, {"member": "Ar", "note": "The guest's element is taken as Ar gas.", "r²SCAN": 8.22, "r²SCAN+rVV10": 8.12, "PBEsol": 7.95, "RPBE": 8.3}, {"member": "Br", "note": "The guest's element is taken as Br₂ gas, which is not its standard state. In the lowest interstitial at least one of the host's atoms has left its own site, which may take a high barrier. The values assume that such an atom stays near, though it may go off altogether and leave the guest with a vacancy. Its own record lists a doubt.", "r²SCAN": 3.6, "r²SCAN+rVV10": 3.43, "PBEsol": 3.24, "RPBE": 3.81}, {"member": "I", "note": "The guest's element is taken as I₂ gas, which is not its standard state. In the lowest interstitial at least one of the host's atoms has left its own site, which may take a high barrier. The values assume that such an atom stays near, though it may go off altogether and leave the guest with a vacancy. Its own record lists a doubt.", "r²SCAN": 4.59, "r²SCAN+rVV10": 4.36, "PBEsol": 4.02, "RPBE": 4.69}], "agreement": {"margin": 0.03, "all methods": {"on_each_member's_sign": {"agree": 13, "disagree": 0}, "on_each_pair's_order": {"agree": 72, "disagree": 5, "too_close_to_tell": 1}}, "r²SCAN+rVV10 against r²SCAN": {"on_each_member's_sign": {"agree": 13, "disagree": 0}, "on_each_pair's_order": {"agree": 76, "disagree": 0, "too_close_to_tell": 2}, "mean_difference": -0.0577, "mean_absolute_difference_as_percent_of_the_mean_size": 3.7, "mean_absolute_difference_in_changes_between_members_as_percent_of_their_mean_size": 4.7}, "PBEsol against r²SCAN": {"on_each_member's_sign": {"agree": 13, "disagree": 0}, "on_each_pair's_order": {"agree": 73, "disagree": 4, "too_close_to_tell": 1}, "mean_difference": -0.0238, "mean_absolute_difference_as_percent_of_the_mean_size": 9.9, "mean_absolute_difference_in_changes_between_members_as_percent_of_their_mean_size": 13.3}, "RPBE against r²SCAN": {"on_each_member's_sign": {"agree": 13, "disagree": 0}, "on_each_pair's_order": {"agree": 76, "disagree": 1, "too_close_to_tell": 1}, "mean_difference": 0.171, "mean_absolute_difference_as_percent_of_the_mean_size": 7.9, "mean_absolute_difference_in_changes_between_members_as_percent_of_their_mean_size": 8.3}}}, {"quantity": "the static binding energy of an interstitial guest to the vacancy, positive where they attract, in eV", "methods_and_checks": ["Calculated in VASP, in an ideal crystal, at r²SCAN's structures, which began from learned potentials' searches. The other methods are single points. We found no sound measurement for this sort of guest and host, so these values are unchecked."], "members": [{"member": "H", "r²SCAN": 0.97, "r²SCAN+rVV10": 0.99, "PBEsol": 0.97, "RPBE": 0.92}, {"member": "He", "r²SCAN": 3.03, "r²SCAN+rVV10": 3.04, "PBEsol": 2.81, "RPBE": 2.84}, {"member": "B", "r²SCAN": 2.13, "r²SCAN+rVV10": 2.23, "PBEsol": 2.34, "RPBE": 2.05}, {"member": "C", "r²SCAN": 1.99, "r²SCAN+rVV10": 2.13, "PBEsol": 2.24, "RPBE": 1.82}, {"member": "N", "r²SCAN": 1.18, "r²SCAN+rVV10": 1.23, "PBEsol": 1.33, "RPBE": 1.18}, {"member": "O", "r²SCAN": 1.67, "r²SCAN+rVV10": 1.71, "PBEsol": 1.73, "RPBE": 1.65}, {"member": "F", "r²SCAN": 2.76, "r²SCAN+rVV10": 2.81, "PBEsol": 2.77, "RPBE": 2.62}, {"member": "P", "r²SCAN": 6.0, "r²SCAN+rVV10": 6.14, "PBEsol": 6.23, "RPBE": 5.72}, {"member": "S", "note": "In the lowest interstitial at least one of the host's atoms has left its own site, which may take a high barrier. The values assume that such an atom stays near, though it may go off altogether and leave the guest with a vacancy. By the quicker settings, the guest in the undisturbed crystal lies about 0.5 eV higher, and would have a higher solution energy, a stronger binding to vacancies and perhaps a lower barrier, by up to that much. Its own record lists a doubt.", "r²SCAN": 6.13, "r²SCAN+rVV10": 6.27, "PBEsol": 6.34, "RPBE": 5.8}, {"member": "Cl", "r²SCAN": 5.76, "r²SCAN+rVV10": 5.88, "PBEsol": 5.86, "RPBE": 5.34}, {"member": "Ar", "r²SCAN": 5.43, "r²SCAN+rVV10": 5.54, "PBEsol": 5.59, "RPBE": 5.17}, {"member": "Br", "note": "In the lowest interstitial at least one of the host's atoms has left its own site, which may take a high barrier. The values assume that such an atom stays near, though it may go off altogether and leave the guest with a vacancy. Its own record lists a doubt.", "r²SCAN": 5.92, "r²SCAN+rVV10": 6.07, "PBEsol": 6.19, "RPBE": 5.61}, {"member": "I", "note": "In the lowest interstitial at least one of the host's atoms has left its own site, which may take a high barrier. The values assume that such an atom stays near, though it may go off altogether and leave the guest with a vacancy. Its own record lists a doubt.", "r²SCAN": 5.83, "r²SCAN+rVV10": 5.98, "PBEsol": 6.08, "RPBE": 5.52}], "agreement": {"margin": 0.03, "all methods": {"on_each_member's_sign": {"agree": 13, "disagree": 0}, "on_each_pair's_order": {"agree": 78, "disagree": 0}}, "r²SCAN+rVV10 against r²SCAN": {"on_each_member's_sign": {"agree": 13, "disagree": 0}, "on_each_pair's_order": {"agree": 78, "disagree": 0}, "mean_difference": 0.0938, "mean_absolute_difference_as_percent_of_the_mean_size": 2.5, "mean_absolute_difference_in_changes_between_members_as_percent_of_their_mean_size": 2.5}, "PBEsol against r²SCAN": {"on_each_member's_sign": {"agree": 13, "disagree": 0}, "on_each_pair's_order": {"agree": 78, "disagree": 0}, "mean_difference": 0.129, "mean_absolute_difference_as_percent_of_the_mean_size": 4.3, "mean_absolute_difference_in_changes_between_members_as_percent_of_their_mean_size": 6.4}, "RPBE against r²SCAN": {"on_each_member's_sign": {"agree": 13, "disagree": 0}, "on_each_pair's_order": {"agree": 78, "disagree": 0}, "mean_difference": -0.197, "mean_absolute_difference_as_percent_of_the_mean_size": 5.2, "mean_absolute_difference_in_changes_between_members_as_percent_of_their_mean_size": 6.6}}}]}